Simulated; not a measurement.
{"formula": "La3AuSiS7", "space_group": "P6_3", "property": "band gap", "method": {"name": "HSE06, without phonons or spin–orbit coupling, but for the values that name the coupling", "program": "dft", "known_error": "In our tests on 150 semiconductors to which it gave 1 to 4 eV, HSE06 missed the measured gap by 0.3 eV on average, and was up to about 1 eV too narrow in ionic ones."}, "notes": ["The change that spin–orbit coupling makes to the gap is from HSE06 made self-consistent with it.", "In our tests on 16 gaps under 4 eV, HSE06 with the coupling was 0.2 eV narrower than measured on average, and it can be 1 eV narrower in an ionic crystal."], "values": {"band_gap_eV": 2.59, "gap_type": "direct", "valence_top_at": "K", "conduction_bottom_at": "K", "least_direct_gap_eV": 2.59, "band_gap_with_spin_orbit_eV": 2.47, "least_direct_gap_with_spin_orbit_eV": 2.47}, "structure": {"cell": {"a": 10.446, "c": 5.874}, "sites": [["La", "6c", 0.1219, 0.3585, 0], ["Au", "2a", 0, 0, 0.0223], ["Si", "2b", "1/3", "2/3", 0.4115], ["S", "2b", "1/3", "2/3", 0.7702], ["S", "6c", 0.0879, 0.2636, 0.512], ["S", "6c", 0.1183, 0.5915, 0.2712]], "relaxed_in": "r²SCAN", "starting_structure": "a guess, made by putting other elements into another crystal's structure, and relaxing or resizing it with learned potentials"}, "ground_state": {"method": "r²SCAN", "program": "dft", "energy_above_hull_meV_per_atom": 0, "band_gap_eV": 1.99, "band_gap_with_spin_orbit_eV": 1.87, "magnetic_order": "none"}, "run_times": {"this_property": ["HSE06 single point with band energies (24 atoms, 36 k-points, bands at 2 k-points): 58 s on 32 vCPUs (AMD EPYC).", "HSE06 single point with band energies (24 atoms, 12 k-points, bands at 2 k-points): 43 s on 16 vCPUs (AMD EPYC).", "HSE06+SOC single point with band energies (24 atoms, 12 k-points, bands at 2 k-points): 4.2 min on 32 vCPUs (AMD EPYC).", "Together these used 2.9 vCPU-hours."]}}